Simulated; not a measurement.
{"property": "nucleation of a metal on a surface: a small cluster, flat against heaped", "metal": "Sn", "atoms": 2, "substrate": "bare AlN(10-10)", "series": ["Sn clusters on bare AlN(10-10), by the number of atoms", "Clusters of 2 atoms on bare AlN(10-10), by the metal", "Clusters of 2 Sn atoms, by the substrate"], "slab": "The slab was cut from the bulk crystal, with 4 bilayers and a bare, relaxed back. The lowest 2 are held. Its cell has 96 atoms.", "method": "Plane-wave PAW DFT, with a dipole correction, a 2×2 k-mesh and 0.03 eV of Gaussian smearing, from which the energies are extrapolated to none. r²SCAN+rVV10 (cutoff 510 eV) chose the structures. PBEsol (510 eV) and rev-vdW-DF2 (510 eV) relaxed those again wherever they give a value, with no wider search. All are on r²SCAN+rVV10's lattice. HSE06+D3(BJ) (510 eV) gives single points on r²SCAN+rVV10's structures. In the DFT code each final energy had a search for lower electronic states with collinear spins, which doesn't try every magnetic order. There is no spin–orbit, zero-point or thermal term, and no vibrations were calculated. The free atom is in each method's lowest state, which needn't be the real atom's.", "search": "The learned potentials PET-MAD-S v1.6.0 and PET-OMat-S v1.0.0 (with D3) and a third one relaxed 350 random, grown and altered starts, and any that split or came within 4.3 Å of its periodic image was dropped. r²SCAN+rVV10 at 450 eV on a 1×1 k-mesh shifted off Γ began to relax 9 of their low structures, and went on with 2, of which 2 had the full settings. A potential also chose some of the relaxations' steps, but every structure here ends on DFT's own forces (at most 0.06 eV/Å, or 0.08 in the other relaxed methods).", "definitions": "A cluster is heaped if an atom sits on top of others, or stands over 1.2 Å above one and clearly further from the slab, so an upright one counts. Any other is called flat, and can be tilted, puckered or even three-dimensional. Either may be a saddle. One under which a bond of the slab has parted counts apart, as reacted. Reactions, alloying and defects weren't searched for. But for their difference, the energies are of the lower of flat and heaped, and a positive binding is a gain.", "known_errors": "This method missed our own marks against measurements. In r²SCAN+rVV10, dimers' binding on metals had a median error of 47% (0.09 eV; always guessing the measured median gives 34%), too strong in 6 of 14, with the right sign in 10 of 11 changes over 0.1 eV. Lone atoms' binding, nearly all on metals, had a median error of 26% (0.53 eV; always guessing the measured median gives 15%), too strong in 21 of 26, with the right sign in 48 of 62 changes over 0.1 eV. Whether the flat cluster of six is the lower gave the observed wetting in 50 of 59 pairs, and wrongly said 'wets' in 9 and 'does not wet' in 0, while guessing that metals alone are wetted gets 50. No nitride, silica or passivated face was among these. A search of twice the effort from another seed, on 25 random pairs of this sort, ended over 0.1 eV lower for 8 of 129 structures and as much higher for 1 (by at most 1.2 eV, or 11% of that one's binding against free atoms). It found 6 forms that the first hadn't, and missed 3. With a denser mesh (and a metal one layer thicker) or a wider sheet, the binding per atom of 12 clusters of four against free atoms moved by at most 0.09 eV (2%). Heaped less flat moved by at most 0.11 eV (10% of its mean size), but for one case whose new search missed the lowest heap, by 2.0 eV.", "doubts": ["Some of these results are doubtful; see the notes after them."], "energies_eV": {"binding per atom, against lone adatoms": {"r²SCAN+rVV10": 0.31, "PBEsol": 0.24, "rev-vdW-DF2": 0.24, "HSE06+D3(BJ)": 0.32}, "binding of the last atom, against a lone adatom": {"r²SCAN+rVV10": 0.61, "PBEsol": 0.47, "rev-vdW-DF2": 0.47, "HSE06+D3(BJ)": 0.65}, "binding per atom, against free atoms": {"r²SCAN+rVV10": 3.15, "PBEsol": 3.24, "rev-vdW-DF2": 3.08, "HSE06+D3(BJ)": 3.24}}, "agreement_on_the_sign": {"binding per atom, against lone adatoms": "all 4 methods agree"}, "forms_not_found": {"heaped": "Of the heaped structures that r²SCAN+rVV10 followed, 1 became flat."}, "structures_in_r²SCAN+rVV10": {"surface_cell_ang": [[10.56, 0.0], [-4.69, 8.77]], "flat": {"shape": "a line", "raised_atoms": 0, "distances_between_neighbours_ang": [2.92], "each_atom's_nearest_in_the_slab_ang": ["N 2.26", "N 2.27"], "heights_over_the_clean_slab's_highest_atom_but_H_ang": [2.18, 1.99], "largest_move_of_a_slab_atom_but_H_ang": 0.26, "bader_charge_e": 0.08, "atoms'_Hirshfeld_moments_muB": [-0.4, 0.4], "moment_of_the_cell_muB": 0.0, "highest_filled_and_lowest_empty_level_on_the_mesh_from_the_vacuum_eV": [-4.9, -3.66], "binding_within_the_cluster_lifted_off_and_frozen_eV": 2.47, "binding_of_that_frozen_cluster_to_the_slab_eV": 3.83, "distance_to_its_periodic_image_ang": 7.7, "atoms_from_its_middle_ang": ["Sn 1.45 0.10 0.09", "Sn -1.45 -0.10 -0.09"], "nearest_slab_atoms_ang": ["N 1.51 0.26 -2.16", "N -1.20 -1.15 -2.09", "Al 2.40 -1.35 -2.13", "Al -2.72 1.63 -2.03", "Al -0.13 0.11 -2.97", "Al -2.90 -1.37 -2.88"]}}, "states_in_HSE06+D3(BJ)": {"flat": {"moment_of_the_cell_muB": 0.0, "highest_filled_and_lowest_empty_level_on_the_mesh_from_the_vacuum_eV": [-4.99, -3.44]}, "clean slab": {"band_edges_from_the_vacuum_on_a_2x2_mesh_through_Gamma_eV": [-6.3, -2.43]}}, "lone_adatom": {"binding_against_the_free_atom_eV": {"r²SCAN+rVV10": 2.85, "PBEsol": 3.0, "rev-vdW-DF2": 2.85, "HSE06+D3(BJ)": 2.92}, "in_r²SCAN+rVV10": {"each_atom's_nearest_in_the_slab_ang": ["N 2.37, N 2.38"], "heights_over_the_clean_slab's_highest_atom_but_H_ang": [1.84], "largest_move_of_a_slab_atom_but_H_ang": 0.22, "bader_charge_e": 0.22, "atoms'_Hirshfeld_moments_muB": [0.0], "moment_of_the_cell_muB": 0.0, "highest_filled_and_lowest_empty_level_on_the_mesh_from_the_vacuum_eV": [-4.46, -3.0]}}, "free_atom's_unpaired_electrons": {"r²SCAN+rVV10": 2.0, "PBEsol": 2.0, "rev-vdW-DF2": 2.0, "HSE06+D3(BJ)": 2.0}, "clean_slab_in_r²SCAN+rVV10": {"band_edges_from_the_vacuum_on_a_2x2_mesh_through_Gamma_eV": [-5.83, -2.68]}, "notes_on_the_results": {"doubts": ["The program questioned the state or energy of the free atom in PBEsol (fractionally_occupied_shell) and the free atom in rev-vdW-DF2 (fractionally_occupied_shell)."]}, "run_times": ["relaxations with a learned potential, and not DFT, 5 runs (97 to 98 atoms): 1 to 11 s each on one shared H100.", "search for a cluster's structures on the learned potential PET-MAD-S v1.6.0, 2 runs (97 to 98 atoms): 241 to 318 s each on 8 vCPUs (AMD EPYC, Intel Xeon).", "search for a cluster's structures on the learned potential PET-OMat-S v1.0.0, 2 runs (97 to 98 atoms): 188 to 304 s each on 8 vCPUs (AMD EPYC, Intel Xeon).", "r²SCAN+rVV10 points of a first look at a cluster, in the DFT code, 6 runs (97 to 98 atoms): 114 to 211 s each on 8 vCPUs (AMD EPYC 9755, Intel Xeon).", "r²SCAN+rVV10 points of a first look at a cluster (first steps chosen on PET-MAD-S v1.6.0, corrected to them), in the DFT code, 3 runs (97 to 98 atoms): 141 to 392 s each on 8 vCPUs (AMD EPYC 9755, Intel Xeon).", "r²SCAN+rVV10 points of a first look at a cluster (first steps chosen on PET-OMat-S v1.0.0, corrected to them), in the DFT code, 8 runs (97 to 98 atoms): 92 to 283 s each on 8 vCPUs (AMD EPYC 9755, Intel Xeon).", "r²SCAN+rVV10 points that relax a cluster (first steps chosen on PET-OMat-S v1.0.0, corrected to them), in the DFT code, 3 runs (97 to 98 atoms): 73 to 114 s each on 8 vCPUs (AMD EPYC 9755).", "r²SCAN+rVV10 points that relax a cluster, with the search for lower states (first steps chosen on PET-OMat-S v1.0.0, corrected to them), in the DFT code, 2 runs (98 atoms): 153 to 189 s each on 16 vCPUs (AMD EPYC).", "PBEsol points that relax a cluster, with the search for lower states (first steps chosen on PET-OMat-S v1.0.0, corrected to them), in the DFT code (98 atoms): 247 s on 16 vCPUs (Intel Xeon).", "rev-vdW-DF2 points that relax a cluster, with the search for lower states (first steps chosen on PET-OMat-S v1.0.0, corrected to them), in the DFT code (98 atoms): 282 s on 16 vCPUs (Intel Xeon 6975P-C).", "HSE06+D3(BJ) single point of a cluster on its slab, with the search for lower states, in the DFT code, 2 runs (97 to 98 atoms): 712 to 854 s each on 32 vCPUs (AMD EPYC 9755).", "r²SCAN+rVV10 single points of a cluster lifted off its slab, with the search for lower states, in the DFT code (2 atoms): 47 s on 8 vCPUs (AMD EPYC).", "r²SCAN+rVV10 relaxation of a clean slab (96 atoms): 105 s on 16 vCPUs (AMD EPYC).", "test of whether clusters break a slab's bonds, on the learned potential PET-MAD-S v1.6.0 (100 atoms): 158 s on 4 vCPUs (AMD EPYC).", "test of whether clusters break a slab's bonds, on the learned potential PET-OMat-S v1.0.0 (100 atoms): 139 s on 4 vCPUs (AMD EPYC).", "drawing of a cluster's random starts, 8 runs (97 to 100 atoms): 3 to 6 s each on 4 vCPUs (AMD EPYC, Intel Xeon).", "r²SCAN+rVV10 points that relax a cluster, in the DFT code (97 atoms): 19 s on 8 vCPUs (AMD EPYC 9755).", "r²SCAN+rVV10 points that relax a cluster (first steps chosen on PET-MAD-S v1.6.0, corrected to them), in the DFT code (97 atoms): 62 s on 8 vCPUs (Intel Xeon).", "r²SCAN+rVV10 points that relax a cluster, with the search for lower states, in the DFT code (97 atoms): 148 s on 16 vCPUs (Intel Xeon).", "PBEsol relaxation of a clean slab, 2 runs (96 atoms): 12 to 35 s each on 16 vCPUs (AMD EPYC).", "PBEsol points that relax a cluster, with the search for lower states, in the DFT code (97 atoms): 62 s on 16 vCPUs (Intel Xeon).", "rev-vdW-DF2 relaxation of a clean slab, 2 runs (96 atoms): 19 to 56 s each on 16 vCPUs (AMD EPYC).", "rev-vdW-DF2 points that relax a cluster, with the search for lower states, in the DFT code (97 atoms): 115 s on 16 vCPUs (Intel Xeon).", "r²SCAN+rVV10 single point of a clean slab, with the search for lower states, in the DFT code (96 atoms): 53 s on 16 vCPUs (AMD EPYC).", "r²SCAN+rVV10 states of a free atom in the DFT code (1 atoms): 259 s on 8 vCPUs (AMD EPYC).", "r²SCAN+rVV10 single point of a clean slab, for its band edges, in the DFT code (96 atoms): 10 s on one H200.", "PBEsol single point of a clean slab, with the search for lower states, in the DFT code (96 atoms): 61 s on 16 vCPUs (AMD EPYC).", "PBEsol states of a free atom in the DFT code (1 atoms): 78 s on 8 vCPUs (AMD EPYC).", "rev-vdW-DF2 single point of a clean slab, with the search for lower states, in the DFT code (96 atoms): 62 s on 16 vCPUs (AMD EPYC).", "rev-vdW-DF2 states of a free atom in the DFT code (1 atoms): 86 s on 8 vCPUs (AMD EPYC).", "HSE06+D3(BJ) single point of a clean slab, with the search for lower states, in the DFT code (96 atoms): 27 s on one H200.", "HSE06+D3(BJ) states of a free atom in the DFT code (1 atoms): 126 s on 8 vCPUs (AMD EPYC).", "HSE06+D3(BJ) single point of a clean slab, for its band edges, in the DFT code (96 atoms): 9 s on one H100."]}